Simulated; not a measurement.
{"title": "Ordered monolayers of R–NH₂ (R = octyl) on bare β-Ga₂O₃(010)", "method": "Plane-wave PAW DFT in VASP 6.6.1, at 0 K with no vibrations. rev-vdW-DF2 relaxed the structures, and r²SCAN+rVV10, optB88-vdW and BEEF-vdW are single points on those. The three vdW-DFs use VASP's recommended PAW datasets at 500 eV, and r²SCAN+rVV10 harder ones at 600 eV. The single points have real-space projectors, a dipole correction and on a metal a finer mesh of k-points than the relaxations. Smearing is Gaussian, of 0.15 eV on a metal and otherwise 0.03, and energies are extrapolated to none. At each density, rigid molecules with extended chains were packed from random starts, the learned potential PET-MAD-S with D3 relaxed and varied the best of those, and DFT relaxed the lowest few. The free molecule is the lowest of up to four conformers, with its chain extended. A second search on the potential began from the lowest arrangements of the heads and their protons that it had found with ethyl tails.", "known_errors": "This kind of calculation missed our marks against measured monolayers, each of which was compared at its measured density, or else at the one with the lowest energy per molecule. For 33 layers the change of work function was off by 0.5 to 0.6 eV (69 to 87%, by the functional), mostly too negative, which is about as poor as guessing one value. Only 8 of those were measured from a clean face, and there rev-vdW-DF2 was off by 0.4 eV (56%). The tilts of 22 were off by 23° (109%), mostly too large. The thicknesses of 13 were off by 18%, and the densities of 18 by 19%, both mostly too small. The energies are unchecked. A second, harder search of 55 random layers found a packing over 0.1 eV lower for 3 of them, by up to 0.3 eV (16%). It moved their changes of work function, which depend strongly on the packing, by about 0.14 eV (12%) on average, and by up to 1.6 eV. Finer k-points moved 16 layers' energies by at most 0.02 eV (0.3% on average). The layer is a perfect crystal with at most three molecules in its cell, on a flat face. So small a cell can space the heads unevenly, which overstates a layer's crowding. A real layer has disordered chains, domains and pinholes, and may rebuild the face, as thiolates do on Cu, Ag and Au by binding adatoms. The search started from the stated form of the head, with acidic protons free to move, so another form may be lower. No barrier to forming the layer, or to its falling apart, was calculated. The energies leave out the entropy that a gas loses on binding, and any solvent, so they don't by themselves say which density forms. ", "face": {"name": "bare β-Ga₂O₃(010)", "made": "The slab was cut from the bulk crystal, with 6 planes, of which the lowest 2 are held. Its back is bare and relaxed. It keeps the lattice constants of r²SCAN+rVV10, and was relaxed again in each layer's own cell.", "known_error": "The values are for the face as it was prepared, unless a doubt says otherwise. "}, "molecule": {"formula": "C₈H₁₉N", "smiles": "NCCCCCCCC", "R": "octyl"}, "equation": "R–NH₂ → RNH₂*", "notation": "* marks what is on the face, and a negative energy is downhill from the clean face and the gas. A tilt is from the face's normal, and the thickness runs from the clean face's highest atom to each molecule's highest, both other than H, and is averaged over the cell's molecules. The change of work function is that of the vacuum level over the face, against that under the slab. It leaves out band bending.", "layers": [{"molecules_per_nm²": 4.37, "area_per_molecule_Å²": 22.9, "molecules_in_the_cell": 3, "k_points": "2×3", "energy_of_the_equation_per_molecule_eV": {"optB88-vdW": -2.5}, "energy_per_area_in_rev-vdW-DF2_eV_per_nm²": -9.5, "tilt_of_each_tail_degrees": [37, 38, 37], "thickness_Å": 9.5, "gauche_bonds_within_the_cell's_tails": 0, "each_molecule's_bonds_to_the_face_Å": ["N–Ga 2.08", "N–Ga 2.01", "N–Ga 2.04"], "packings_relaxed_with_the_potential": 240, "DFT's_other_packings_above_it_eV_per_molecule": [0.03, 0.07], "notes_on_the_results": {"doubts": ["One of the face's O has moved by 0.9 Å under the layer, and the values include that change of the face."]}}, {"molecules_per_nm²": 2.91, "area_per_molecule_Å²": 34.4, "molecules_in_the_cell": 2, "k_points": "2×3", "energy_of_the_equation_per_molecule_eV": {"r²SCAN+rVV10": -2.43}, "energy_per_area_in_rev-vdW-DF2_eV_per_nm²": -6.7, "tilt_of_each_tail_degrees": [74, 51], "thickness_Å": 6.8, "gauche_bonds_within_the_cell's_tails": 0, "each_molecule's_bonds_to_the_face_Å": ["N–Ga 2.05", "N–Ga 2.01"], "packings_relaxed_with_the_potential": 240, "DFT's_other_packings_above_it_eV_per_molecule": [0.03, 0.04], "notes_on_the_results": {"doubts": ["One of the face's O has moved by 0.8 Å under the layer, and the values include that change of the face."]}}, {"molecules_per_nm²": 1.46, "area_per_molecule_Å²": 68.7, "molecules_in_the_cell": 1, "k_points": "2×3", "energy_of_the_equation_per_molecule_eV": {"r²SCAN+rVV10": -2.84, "optB88-vdW": -2.96}, "energy_per_area_in_rev-vdW-DF2_eV_per_nm²": -3.8, "tilt_of_each_tail_degrees": [85], "thickness_Å": 3.3, "gauche_bonds_within_the_cell's_tails": 0, "each_molecule's_bonds_to_the_face_Å": ["N–Ga 2.03"], "packings_relaxed_with_the_potential": 234, "DFT's_other_packings_above_it_eV_per_molecule": [0.01, 0.01, 0.04]}], "between_the_densities": {"molecules_per_nm²_with_the_lowest_energy_per_molecule": {"rev-vdW-DF2": 1.46, "r²SCAN+rVV10": 1.46, "optB88-vdW": 1.46, "BEEF-vdW": 1.46}, "one_density_is_within_0.05_eV_of_the_lowest_in_every_method": true, "energy_of_each_added_molecule_eV": {"from 2.91 to 4.37 per nm²": {"rev-vdW-DF2": -1.9, "optB88-vdW": -2.3}}, "note": "An added molecule's energy is a small difference between two layers, which magnifies their errors several times."}, "structure_of_one_layer": {"molecules_per_nm²": 4.37, "cell_Å": [[2.884, 11.854, 0.0], [-5.797, 0.0, 0.0], [0.0, 0.0, 42.0]], "atoms_Å": ["Ga -2.88 7.38 1.37 held", "Ga -0.05 4.48 1.37 held", "Ga 1.46 10.06 1.40 held", "Ga -4.38 1.80 1.40 held", "O -1.26 7.88 1.00 held", "O -1.66 3.98 1.00 held", "O 1.37 8.22 1.04 held", "O -4.30 3.64 1.04 held", "O -4.34 0.07 1.01 held", "O 1.42 11.79 1.01 held", "Ga -1.46 0.98 2.49 held", "Ga -1.47 10.88 2.49 held", "Ga -2.79 4.06 2.47 held", "Ga -0.13 7.80 2.47 held", "O 0.07 2.01 2.72 held", "O -2.99 9.85 2.72 held", "O -2.98 2.07 2.68 held", "O 0.05 9.79 2.68 held", "O 0.10 5.85 2.57 held", "O -3.03 6.01 2.57 held", "Ga -2.95 6.94 4.22", "Ga -0.04 4.96 4.24", "Ga 1.53 9.94 4.21", "Ga -4.47 1.91 4.31", "O -1.32 7.78 4.12", "O -1.66 4.10 4.11", "O 1.27 7.97 4.15", "O -4.29 3.90 4.20", "O -4.29 -0.01 4.12", "O -1.49 0.00 4.12", "Ga -1.50 1.03 5.66", "Ga -1.45 10.89 5.68", "Ga -2.84 4.01 5.66", "Ga -0.21 7.84 5.70", "O 0.18 1.74 5.87", "O -3.03 9.89 5.68", "O -3.03 2.06 5.65", "O 0.11 9.78 5.71", "O -0.01 5.95 5.80", "O -2.99 5.96 5.78", "Ga -2.92 6.90 7.38", "Ga -0.02 4.93 7.39", "Ga 1.57 9.96 7.15", "Ga -4.68 1.76 7.59", "O -1.49 8.13 7.26", "O -1.57 3.93 7.15", "O 1.25 7.99 7.31", "O -4.34 3.79 7.28", "O -1.46 11.51 7.43", "O -1.67 -0.04 7.18", "Ga -1.72 0.91 8.77", "Ga -1.68 9.84 8.35", "Ga -2.81 3.98 8.59", "Ga 0.28 7.66 8.98", "O -0.13 1.75 8.99", "O -3.42 9.92 8.86", "O -3.17 2.07 8.75", "O -0.44 9.27 9.55", "O -0.25 5.94 8.90", "O -3.14 5.81 8.82", "N -1.44 3.88 10.15", "C -1.67 3.41 11.53", "C -3.02 3.77 12.15", "C -3.13 3.09 13.52", "C -4.46 3.26 14.25", "C -4.50 2.47 15.55", "C -5.82 2.59 16.32", "C -5.85 1.75 17.60", "C -7.17 1.88 18.36", "H -1.03 4.84 10.08", "H -0.74 3.22 9.72", "H -0.86 3.79 12.18", "H -1.56 2.31 11.52", "H -3.11 4.87 12.25", "H -3.83 3.43 11.48", "H -2.31 3.46 14.17", "H -2.93 2.00 13.39", "H -4.64 4.33 14.45", "H -5.28 2.92 13.59", "H -4.30 1.40 15.33", "H -3.67 2.80 16.21", "H -6.65 2.28 15.66", "H -6.00 3.65 16.57", "H -5.01 2.06 18.25", "H -5.67 0.69 17.34", "H -8.02 1.57 17.73", "H -7.35 2.92 18.67", "H -7.17 1.26 19.27", "N -8.08 -0.21 10.34", "C -9.36 0.16 11.02", "C -9.58 -0.70 12.26", "C -10.96 -0.54 12.90", "C -11.07 -1.30 14.22", "C -12.43 -1.20 14.91", "C -12.50 -1.97 16.22", "C -13.85 -1.83 16.93", "C -13.93 -2.58 18.25", "H -7.30 -0.19 11.02", "H -8.18 -1.21 10.02", "H -10.17 0.03 10.28", "H -9.36 1.23 11.25", "H -9.44 -1.76 11.98", "H -8.81 -0.45 13.01", "H -11.72 -0.93 12.19", "H -11.19 0.53 13.06", "H -10.84 -2.37 14.03", "H -10.28 -0.94 14.91", "H -12.66 -0.13 15.09", "H -13.21 -1.57 14.22", "H -11.70 -1.64 16.90", "H -12.31 -3.05 16.02", "H -14.65 -2.19 16.25", "H -14.06 -0.76 17.09", "H -13.16 -2.22 18.96", "H -13.76 -3.66 18.10", "H -14.91 -2.46 18.73", "N 1.74 7.72 10.40", "C 1.41 7.91 11.82", "C 0.26 7.04 12.31", "C 0.05 7.21 13.82", "C -1.15 6.45 14.38", "C -1.30 6.61 15.89", "C -2.49 5.86 16.48", "C -2.61 6.01 18.00", "C -3.81 5.27 18.59", "H 2.25 8.54 10.02", "H 2.27 6.84 10.17", "H 1.15 8.97 11.97", "H 2.31 7.72 12.44", "H -0.66 7.32 11.76", "H 0.47 5.98 12.07", "H -0.07 8.29 14.05", "H 0.96 6.88 14.35", "H -2.08 6.79 13.87", "H -1.05 5.37 14.13", "H -0.37 6.26 16.38", "H -1.38 7.68 16.14", "H -2.42 4.79 16.23", "H -3.43 6.23 16.01", "H -2.67 7.09 18.26", "H -1.68 5.64 18.47", "H -3.75 4.19 18.37", "H -4.76 5.65 18.15", "H -3.87 5.39 19.68"]}, "run_times": ["rev-vdW-DF2 relaxation of a molecule in VASP, with the learned potential PET-MAD-S choosing the steps, 2 runs (28 atoms): 209 to 240 s each on 32 vCPUs (AMD EPYC, Intel Xeon).", "single points of a molecule in VASP, in rev-vdW-DF2, optB88-vdW, BEEF-vdW (28 atoms): 288 s on 32 vCPUs (AMD EPYC).", "single points of a molecule in VASP, in r²SCAN+rVV10 (28 atoms): 267 s on 32 vCPUs (AMD EPYC).", "search over packings with the learned potential PET-MAD-S and D3, 12 runs (80 to 144 atoms): 348 to 1,320 s each on 32 vCPUs (AMD EPYC, Intel Xeon).", "rev-vdW-DF2 relaxation in VASP, with the learned potential PET-MAD-S choosing the steps, 14 runs (60 to 144 atoms): 527 to 2,429 s each on 32 vCPUs (AMD EPYC, Intel Xeon).", "single points in VASP, in rev-vdW-DF2, optB88-vdW, BEEF-vdW, 4 runs (60 to 144 atoms): 964 to 1,500 s each on 32 vCPUs (AMD EPYC, Intel Xeon).", "single points in VASP, in r²SCAN+rVV10, 4 runs (60 to 144 atoms): 4,134 to 4,881 s each on 32 vCPUs (AMD EPYC, Intel Xeon).", "single points in VASP, in rev-vdW-DF2, with spin, 3 runs (88 to 144 atoms): 745 to 1,247 s each on 32 vCPUs (AMD EPYC, Intel Xeon).", "search over packings with the learned potential PET-MAD-S and D3, 6 runs (70 to 88 atoms): 253 to 637 s each on 16 vCPUs (AMD EPYC, Intel Xeon)."]}